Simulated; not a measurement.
{"formula": "RaCa2Y6O12", "space_group": "P-6", "property": "band gap", "method": {"name": "HSE06, without phonons or spin–orbit coupling, but for the values that name the coupling", "program": "dft", "known_error": "In our tests on crystals other than halides to which it gave 4 to 6 eV, HSE06 missed 14 measured band gaps by 0.4 eV on average, nearly always too narrow, and 28 edges of absorption by as much, either way."}, "notes": ["The change that spin–orbit coupling makes to the gap is from HSE06 made self-consistent with it.", "The remaining notes are on the crystal's structure and ground state.", "Nearly all the compounds of Ra from which the hull is built are copies of like elements' compounds, so a missing competing phase is likelier than usual."], "structure": {"cell": {"a": 10.259, "c": 3.383}, "sites": [["Ra", "1a", 0, 0, 0], ["Ca", "1c", "1/3", "2/3", 0], ["Ca", "1f", "2/3", "1/3", 0.5], ["Y", "3j", 0.0021, 0.35, 0], ["Y", "3k", 0.3494, 0.3481, 0.5], ["O", "3j", 0.1138, 0.802, 0], ["O", "3j", 0.53, 0.3939, 0], ["O", "3k", 0.1313, 0.5267, 0.5], ["O", "3k", 0.2821, 0.1002, 0.5]], "relaxed_in": "r²SCAN", "starting_structure": "a guess, made by putting other elements into another crystal's structure, with its cell estimated from like compounds, by learned potentials and a fit to DFT's volumes"}, "values": {"band_gap_eV": 4.67, "gap_type": "direct", "valence_top_at": "Γ", "conduction_bottom_at": "Γ", "least_direct_gap_eV": 4.67, "band_gap_with_spin_orbit_eV": 4.68, "least_direct_gap_with_spin_orbit_eV": 4.68}, "ground_state": {"method": "r²SCAN", "program": "dft", "energy_above_hull_meV_per_atom": 35, "band_gap_eV": 3.78, "band_gap_with_spin_orbit_eV": 3.79, "magnetic_order": "none"}, "run_times": {"this_property": ["HSE06 single point with band energies (21 atoms, 24 k-points, bands at 2 k-points): 51 s on 32 vCPUs (Intel Xeon).", "HSE06 single point (21 atoms, 20 k-points): 34 s on 16 vCPUs (Intel Xeon).", "HSE06+SOC single point (21 atoms, 20 k-points): 7.0 min on 32 vCPUs (Intel Xeon).", "Together these used 4.4 vCPU-hours."]}}